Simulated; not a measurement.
{"formula": "Ba2NiPo3O12", "space_group": "R-3m", "property": "Bader charges", "method": {"name": "r²SCAN, with Bader's analysis of the density", "program": "our DFT code", "known_error": "In our tests on over 100 crystals, our DFT code's and VASP's mean charges of an element differed by 0.01 e in the median, and by about 0.3 e at most, in perchlorates, where our DFT code's match a calculation with all the electrons."}, "notes": ["Sites are numbered by element in the order of the structure's list, and are given only where an element's atoms differ by 0.05 e or more.", "A Bader charge is not an oxidation state: in a salt it's usually smaller, and in an alloy it also counts how the atoms share the space.", "Our own script averages the atoms' charges, and gives any maximum of the density on a bond between two like atoms of a non-metal or metalloid to those atoms.", "Electrons between the atoms, as in an electride, count as an atom's unless the density has a maximum there.", "The values leave out spin–orbit coupling.", "The remaining notes are on the crystal's structure and ground state.", "Nearly all the compounds of Po from which the hull is built are copies of like elements' compounds, so a missing competing phase is likelier than usual.", "Without a U, r²SCAN can turn an insulating oxide or halide with moments into a metal.", "r²SCAN can give a metal moments that are too large, or that the real one lacks, and can choose the wrong order."], "caution": "The crystal's structure or ground state is in some doubt; see the notes after the results.", "structure": {"cell": {"a": 7.592, "c": 17.338}, "sites": [["Ba", "6c", 0, 0, 0.3441], ["Ni", "3a", 0, 0, 0], ["Po", "9d", 0.5, 0, 0.5], ["O", "18h", 0.13, 0.87, 0.2068], ["O", "18h", 0.1263, 0.8737, 0.9451]], "relaxed_in": "r²SCAN", "starting_structure": "a guess, made by putting other elements into another crystal's structure, with its cell estimated from like compounds, by learned potentials and a fit to DFT's volumes"}, "values": {"mean_charges_e": {"Ba": 1.7, "Ni": 1.53, "Po": 2.84, "O": -1.12}, "charges_of_unlike_sites_e": {"O1": -1.19, "O2": -1.05}, "mean_basin_volumes_Å3": {"Ba": 29.3, "Ni": 7.3, "Po": 12.8, "O": 15.2}}, "ground_state": {"method": "r²SCAN", "program": "our DFT code", "energy_above_hull_meV_per_atom": 163, "magnetic_order": "antiferromagnetic"}, "notes_on_the_results": {"notes": ["The remaining notes are on the crystal's structure and ground state.", "In its magnetic order, a distortion strains the crystal by up to 0.5% and shifts atoms by up to 0.02 Å, which is averaged out in the structure that is given."]}, "run_times": {"this_property": ["Our DFT code, r²SCAN single point with Bader charges (36 atoms, 192 k-points, spin-polarised): 7.1 min on 16 vCPUs (Intel Xeon)."]}}